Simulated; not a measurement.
{"material": "F-43m BAs(111)B on Cm ScAl₃N₄(010) [wurtzite (11-20)]", "family": "junctions of semiconductors and insulators", "design": {"substrate": "ScAl3N4", "film": "BAs", "fit": 1}, "method": "One abrupt interface between two stoichiometric slabs in vacuum, at 0 K, with the film strained to the substrate. Indices are on the axes of each space group's standard setting. Each crystal was relaxed beforehand in r²SCAN+rVV10 in VASP. The learned potential PET-MAD ranked its faces and endings, and with D3 chose the arrangement, and but for magnetic metals and some other magnets set the film's thinning and inner displacements and each slab's far face, which DFT holds as they are. r²SCAN+rVV10 in our DFT code (PAW, 480 eV, dipole correction) relaxed up to 6 Å on each side of the interface, and the same atoms of each slab alone, for up to three pairs of endings. The values are those of the pair with the highest work of separation less the cost of its two cuts, which is the potential's less what the bare slabs gain in DFT. Band edges are those of the unstrained bulk crystals in HSE06, plus any spin–orbit shift from r²SCAN in VASP, lined up by the atoms' potentials in each slab's middle, and followed to the interface along any field there.", "check_against_measurements": {"summary": "The valence offsets were compared with published measurements on 103 pairs, whatever face was measured, and the conduction offsets on 40, many of them derived from measured gaps. They were 0.91 and 0.93 eV off (root mean square). Half of the valence offsets were within 0.38 eV, but 19 missed by over 1 eV, and the worst by 3.9 eV. Sorted afterwards, those with a face that is said to be made neutral by a partly filled plane, or with a warning of a field, did no better than predicting no change, and those with a gap of over 6 eV were about 1.2 eV off. The work and the dipole are unchecked. About a fifth of the library was added after this comparison: most of its magnets, ordered alloys and semimetals, every crystal of over 24 atoms, and those with Pr, Nd or a noble gas.", "properties": {"valence offset": {"bar": "missed, with a mean error in a change of 0.92 eV, against a bar of 0.35 and 1.76 for predicting no change", "least_change_taken_as_resolved": "0.95 eV"}, "conduction offset": {"bar": "missed, with a mean error in a change of 0.70 eV, against a bar of 0.35 and 1.42 for predicting no change", "least_change_taken_as_resolved": "0.95 eV"}}}, "known_limit": "Our DFT code often warns that a k-mesh, which is shifted off Γ, lacks the crystal's symmetry. For 107 bulk crystals with that warning, the HSE06 gaps were within 0.1 eV of VASP's. Its effect on the slabs is untested.", "warnings": ["ScAl₃N₄ is a small ordered cell, which stands for a crystal whose mixed atoms are usually disordered. Its gap and band edges may differ from a random one's by a few tenths of an eV.", "Nothing tests how far the two crystals would react in time, or whether this interface could be grown. Other faces, endings or oxygen contents can give very different values."], "caution": "Some of these results are doubtful; see the notes after them.", "substrate": {"formula": "ScAl3N4", "space_group": "Cm", "lattice_lengths_A": [11.554, 3.202, 5.592], "face": "(010)", "cells_in_the_ending": 1, "outer_planes_before_relaxing": "ScAl₃N₄, ScAl₃N₄ at 1.6 Å", "on_the_relaxed_bare_face": "each element's outermost atom lies at a depth of 0.0 Å for Sc, 0.1 Å for N and 0.4 Å for Al", "hse06_gap_eV": 5.04, "r2scan_rvv10_gap_without_spin_orbit_coupling_eV": 4.23, "spin_orbit_coupling_included": false, "bare_ionisation_energy_eV": 6.02, "bare_electron_affinity_eV": 0.98}, "film": {"formula": "BAs", "space_group": "F-43m", "lattice_lengths_A": [4.78, 4.78, 4.78], "face": "(111)B", "cells_in_the_ending": 4, "outer_planes_before_relaxing": "B, As₄ at 2.1 Å, B₄ at 2.8 Å", "on_the_relaxed_bare_face": "each element's outermost atom lies at a depth of 0.0 Å for B and 0.5 Å for As", "note": "The lattice lengths are the unstrained crystal's, and the bare levels the strained film's.", "hse06_gap_eV": 1.75, "r2scan_rvv10_gap_without_spin_orbit_coupling_eV": 1.34, "spin_orbit_coupling_included": true, "bare_ionisation_energy_eV": 5.13, "bare_electron_affinity_eV": 3.38}, "fit": "12 cells of BAs(111)B on 2 of ScAl₃N₄(010), with [11-2] along [001], in 113.1 Å² and 384 atoms; the film is strained by −0.3% and −4.5% in the plane and +0.6% along its normal", "values": {"valence_offset_eV": 2.93, "conduction_offset_eV": -0.35, "work_of_separation_J_per_m2": 1.83, "shortest_distance_across_A": 1.31, "interface_dipole_eV": 2.04, "alignment": "straddling (type I), with the lower conduction edge in BAs and the higher valence edge in BAs"}, "standard_errors": {}, "definitions": {"valence_offset_eV": "The film's valence edge less the substrate's.", "conduction_offset_eV": "The film's conduction edge less the substrate's.", "work_of_separation_J_per_m2": "The energy to part the interface into two relaxed slabs, with the film still strained.", "shortest_distance_across_A": "The shortest distance between an atom of the substrate and one of the film.", "interface_dipole_eV": "How far joining raises the film's levels against the substrate's, from where a common vacuum level puts them."}, "search": ["the learned potential PET-MAD, with D3's dispersion, relaxed 32 placings of 2 pairs of endings, and has a work of separation of 1.95 J/m² for this one", "ScAl₃N₄ ends, before relaxing and in one cell of its face, in ScAl₃N₄, ScAl₃N₄ at 1.6 Å", "BAs(111)B is made neutral by a partly filled outer plane, and ends, before relaxing and in 4 cells of its face, in B, As₄ at 2.1 Å, B₄ at 2.8 Å", "ScAl₃N₄'s indices are on its ordered cell's axes, and its (010) is the (11-20) face of its parent wurtzite"], "other_endings": ["in the same DFT with BAs ending in As₃, B₄ at 0.7 Å, As₄ at 2.8 Å, which ranks 0.53 J/m² behind: valence offset +2.22 eV, conduction offset −1.07 eV, dipole +2.00 eV and work of separation 1.03 J/m², with a bare ionisation energy of 5.80 eV for BAs and As–N nearest across (its joined cell's furthest atom, of B, moved 0.99 Å; less sure, for states deep in a bare slab's gap)"], "bonding": "shortest distance across 1.31 Å (B–N, the film's atom first); contacts within 1.17 times their covalent radii and 0.7 Å of both atoms' shortest: B–N 2.7 per nm² at 1.31–1.43 Å, As–N 1.8 per nm² at 1.88–1.99 Å, B–Al 0.9 per nm² at 2.05 Å, As–Al 4.4 per nm² at 2.54–2.66 Å, As–Sc 2.7 per nm² at 2.66–3.27 Å", "structure": {"cell_A": [[-11.184, 0.0, 0.0], [-5.592, -10.111, 0.0], [0.0, 0.0, 53.76]], "symbols": "Sc Al Al Al N N N N Sc Al Al Al N N N N Sc Al Al Al N N N N Sc Al Al Al N N N N Sc Al Al Al N N N N Sc Al Al Al N N N N Sc Al Al Al N N N N Sc Al Al Al N N N N Sc Al Al Al N N N N Sc Al Al Al N N N N Sc Al Al Al N N N N Sc Al Al Al N N N N Sc Al Al Al N N N N Sc Al Al Al N N N N Sc Al Al Al N N N N Sc Al Al Al N N N N Sc Al Al Al N N N N Sc Al Al Al N N N N Sc Al Al Al N N N N Sc Al Al Al N N N N Sc Al Al Al N N N N Sc Al Al Al N N N N Sc Al Al Al N N N N Sc Al Al Al N N N N B B B As As As As B B B B As As As As B B B B As As As As B B B B As As As As B B B B As As As As B B B B As As As As B B B B As As As As B B B B As As As As B B B B As As As As B B B B As As As As B B B B As As As As B B B B As As As As B B B B As As As As B B B B As As As As B B B B As As As As B B B B As As As As B B B B As As As As B B B B As As As As B B B B As As As As B B B B As As As As B B B B As As As As B B B B As As As As B B B B As As As As B B B B As As As As B", "substrate_atoms": 192, "positions_from_the_learned_potential_A": [[-8.47, -5.12, 6.85], [-6.7, -7.4, 7.43], [-8.17, -9.98, 7.3], [-6.78, -2.45, 7.34], [-6.54, -5.64, 7.14], [-8.33, -8.18, 7.22], [-6.63, -0.71, 6.94], [-8.41, -3.18, 7.22], [-11.16, -0.05, 8.53], [-9.32, -2.51, 8.67], [-11.2, -5.01, 8.63], [-9.35, -7.56, 8.68], [-9.18, -0.6, 8.67], [-11.18, -3.05, 8.68], [-9.46, -5.7, 8.55], [-11.18, -8.08, 8.73], [-8.41, -5.07, 10.21], [-6.5, -7.5, 10.32], [-8.34, -10.08, 10.28], [-6.55, -2.51, 10.3], [-6.41, -5.59, 10.27], [-8.36, -8.1, 10.28], [-6.6, -0.63, 10.21], [-8.4, -2.99, 10.29], [-11.18, -0.0, 11.86], [-9.28, -2.43, 11.86], [-11.15, -5.0, 11.86], [-9.32, -7.57, 11.86], [-9.19, -0.53, 11.86], [-11.14, -3.04, 11.86], [-9.43, -5.7, 11.86], [-11.18, -8.03, 11.86], [-8.39, -5.06, 13.46], [-6.48, -7.49, 13.46], [-8.35, -10.06, 13.46], [-6.53, -2.51, 13.46], [-6.39, -5.58, 13.46], [-8.35, -8.1, 13.46], [-6.63, -0.64, 13.46], [-8.39, -2.98, 13.46], [-11.18, -0.0, 15.06], [-9.28, -2.43, 15.06], [-11.15, -5.0, 15.06], [-9.32, -7.57, 15.06], [-9.19, -0.53, 15.06], [-11.14, -3.04, 15.06], [-9.43, -5.7, 15.06], [-11.18, -8.03, 15.06], [-8.39, -5.06, 16.66], [-6.48, -7.49, 16.66], [-8.35, -10.06, 16.66], [-6.53, -2.51, 16.66], [-6.39, -5.58, 16.66], [-8.35, -8.1, 16.66], [-6.63, -0.64, 16.66], [-8.39, -2.98, 16.66], [-11.18, -0.0, 18.26], [-9.28, -2.43, 18.26], [-11.15, -5.0, 18.26], [-9.32, -7.57, 18.26], [-9.19, -0.53, 18.26], [-11.14, -3.04, 18.26], [-9.43, -5.7, 18.26], [-11.18, -8.03, 18.26], [-8.42, -5.09, 19.94], [-6.49, -7.45, 19.81], [-8.33, -10.06, 19.8], [-6.55, -2.52, 19.83], [-6.4, -5.55, 19.9], [-8.34, -8.08, 19.84], [-6.64, -0.64, 19.87], [-8.41, -3.01, 19.89], [-5.56, -10.03, 21.41], [-9.29, -2.48, 21.48], [-11.15, -5.08, 21.56], [-9.34, -7.57, 21.44], [-9.21, -0.57, 21.43], [-11.14, -3.12, 21.46], [-9.39, -5.7, 21.68], [-11.17, -8.09, 21.33], [-8.52, -5.14, 23.47], [-6.56, -7.45, 22.9], [-2.74, -0.01, 22.76], [-6.56, -2.47, 23.02], [-6.47, -5.55, 23.19], [-8.28, -8.21, 22.87], [-6.72, -0.59, 23.11], [-8.43, -3.01, 23.18], [-0.34, -0.21, 24.74], [-9.26, -2.28, 24.67], [-11.1, -6.44, 24.86], [-9.0, -8.55, 24.66], [-9.33, -0.4, 24.55], [-11.15, -2.71, 24.51], [-9.51, -5.65, 25.36], [-10.92, -8.17, 24.29], [-2.88, -5.12, 6.85], [-12.29, -7.4, 7.43], [-13.76, -9.98, 7.3], [-12.37, -2.45, 7.34], [-12.13, -5.64, 7.14], [-13.92, -8.18, 7.22], [-1.04, -0.71, 6.94], [-2.81, -3.18, 7.22], [-5.57, -0.05, 8.53], [-3.72, -2.51, 8.67], [-5.61, -5.01, 8.63], [-14.95, -7.56, 8.68], [-3.59, -0.6, 8.67], [-5.59, -3.05, 8.68], [-3.86, -5.7, 8.55], [-5.59, -8.08, 8.73], [-2.82, -5.07, 10.21], [-12.09, -7.5, 10.32], [-13.94, -10.08, 10.28], [-12.14, -2.51, 10.3], [-12.0, -5.59, 10.27], [-13.96, -8.1, 10.28], [-1.01, -0.63, 10.21], [-2.81, -2.99, 10.29], [-5.59, -0.0, 11.86], [-3.69, -2.43, 11.86], [-5.56, -5.0, 11.86], [-14.91, -7.57, 11.86], [-3.59, -0.53, 11.86], [-5.55, -3.04, 11.86], [-3.83, -5.7, 11.86], [-5.59, -8.03, 11.86], [-13.98, -5.06, 13.46], [-12.07, -7.49, 13.46], [-13.94, -10.06, 13.46], [-12.12, -2.51, 13.46], [-11.98, -5.58, 13.46], [-13.94, -8.1, 13.46], [-1.04, -0.64, 13.46], [-2.79, -2.98, 13.46], [-5.59, -0.0, 15.06], [-3.69, -2.43, 15.06], [-5.56, -5.0, 15.06], [-14.91, -7.57, 15.06], [-3.59, -0.53, 15.06], [-5.55, -3.04, 15.06], [-3.83, -5.7, 15.06], [-5.59, -8.03, 15.06], [-13.98, -5.06, 16.66], [-12.07, -7.49, 16.66], [-13.94, -10.06, 16.66], [-12.12, -2.51, 16.66], [-11.98, -5.58, 16.66], [-13.94, -8.1, 16.66], [-1.04, -0.64, 16.66], [-2.79, -2.98, 16.66], [-5.59, -0.0, 18.26], [-3.69, -2.43, 18.26], [-5.56, -5.0, 18.26], [-14.91, -7.57, 18.26], [-3.59, -0.53, 18.26], [-5.55, -3.04, 18.26], [-3.83, -5.7, 18.26], [-5.59, -8.03, 18.26], [-13.99, -5.08, 19.91], [-12.08, -7.49, 19.81], [-13.94, -10.06, 19.84], [-12.11, -2.54, 19.84], [-11.98, -5.59, 19.92], [-13.96, -8.07, 19.86], [-1.02, -0.66, 19.88], [-2.78, -3.03, 19.85], [-5.58, -0.06, 21.47], [-3.72, -2.52, 21.41], [-5.59, -4.96, 21.53], [-14.93, -7.46, 21.41], [-3.62, -0.63, 21.3], [-5.61, -3.02, 21.42], [-3.81, -5.58, 21.66], [-5.57, -7.95, 21.4], [-13.96, -5.08, 23.37], [-12.09, -7.65, 22.88], [-13.99, -9.98, 22.95], [-12.14, -2.5, 22.88], [-11.98, -5.75, 23.26], [-13.98, -8.04, 22.95], [-1.03, -0.66, 22.97], [-2.73, -3.01, 23.06], [-5.66, -0.03, 24.75], [-3.75, -2.22, 24.48], [-5.59, -4.72, 24.7], [-15.03, -7.58, 24.53], [-3.67, -0.37, 24.31], [-5.4, -2.95, 24.34], [-3.97, -5.76, 25.17], [-5.7, -8.11, 24.47], [-1.93, -2.42, 46.91], [-13.11, -5.68, 46.9], [-10.42, -4.05, 46.89], [-11.17, -5.85, 46.73], [-11.17, -2.25, 46.73], [-3.06, -4.05, 46.71], [-2.87, -0.68, 46.68], [-11.25, -2.36, 44.59], [-11.25, -5.74, 44.59], [-2.86, -0.68, 44.53], [-2.89, -4.05, 44.59], [-3.78, -2.37, 43.86], [-3.78, -5.74, 43.86], [-12.17, -4.05, 43.89], [-12.16, -7.42, 43.87], [-3.77, -5.74, 41.81], [-3.77, -2.37, 41.81], [-12.16, -7.42, 41.81], [-12.16, -4.05, 41.81], [-1.88, -2.37, 41.1], [-13.07, -5.74, 41.1], [-10.27, -4.05, 41.1], [-10.27, -7.42, 41.1], [-13.09, -5.74, 39.04], [-1.9, -2.37, 39.04], [-10.29, -7.42, 39.04], [-10.29, -4.05, 39.04], [-11.2, -2.37, 38.32], [-11.2, -5.74, 38.32], [-2.82, -0.68, 38.32], [-2.82, -4.05, 38.32], [-11.22, -5.74, 36.26], [-11.22, -2.37, 36.26], [-2.84, -4.05, 36.26], [-2.84, -0.68, 36.26], [-3.75, -5.74, 35.55], [-3.75, -2.37, 35.55], [-12.14, -7.42, 35.55], [-12.14, -4.05, 35.55], [-3.77, -2.37, 33.48], [-9.36, -9.11, 33.48], [-12.16, -4.05, 33.48], [-0.97, -0.68, 33.48], [-13.07, -5.74, 32.77], [-1.88, -2.37, 32.77], [-10.27, -7.42, 32.77], [-10.27, -4.05, 32.77], [-1.88, -2.36, 30.69], [-13.06, -5.73, 30.7], [-10.24, -4.05, 30.72], [-10.27, -7.42, 30.73], [-11.16, -5.72, 30.03], [-11.15, -2.36, 30.03], [-2.79, -4.06, 29.96], [-2.8, -0.68, 29.99], [-11.11, -2.31, 27.99], [-11.15, -5.75, 27.99], [-2.81, -0.67, 27.93], [-2.82, -4.03, 27.83], [-3.65, -2.33, 27.08], [-9.3, -9.07, 27.19], [-12.04, -4.03, 27.33], [-0.92, -0.67, 27.28], [-11.55, -3.45, 25.51], [-13.11, -9.16, 46.91], [-7.52, -2.31, 46.9], [-4.83, -0.68, 46.89], [-5.58, -2.48, 46.73], [-11.17, -8.99, 46.73], [-8.65, -0.68, 46.71], [-14.06, -7.42, 46.68], [-11.25, -9.1, 44.59], [-5.66, -2.37, 44.59], [-14.05, -7.42, 44.53], [-8.48, -0.68, 44.59], [-14.96, -9.11, 43.86], [-9.37, -2.37, 43.86], [-6.58, -0.68, 43.89], [-6.56, -4.05, 43.87], [-9.36, -2.37, 41.81], [-14.95, -9.11, 41.81], [-6.56, -4.05, 41.81], [-6.56, -0.68, 41.81], [-13.07, -9.11, 41.1], [-7.48, -2.37, 41.1], [-4.68, -0.68, 41.1], [-4.68, -4.05, 41.1], [-7.5, -2.37, 39.04], [-13.09, -9.11, 39.04], [-4.7, -4.05, 39.04], [-4.7, -0.68, 39.04], [-11.2, -9.11, 38.32], [-5.61, -2.37, 38.32], [-14.0, -7.42, 38.32], [-8.41, -0.68, 38.32], [-5.63, -2.37, 36.26], [-11.22, -9.11, 36.26], [-8.43, -0.68, 36.26], [-14.02, -7.42, 36.26], [-9.34, -2.37, 35.55], [-14.93, -9.11, 35.55], [-6.54, -4.05, 35.55], [-6.54, -0.68, 35.55], [-14.95, -9.11, 33.48], [-3.77, -5.74, 33.48], [-6.56, -0.68, 33.48], [-12.16, -7.42, 33.48], [-7.48, -2.37, 32.77], [-13.07, -9.11, 32.77], [-4.68, -4.05, 32.77], [-4.68, -0.68, 32.77], [-13.06, -9.1, 30.71], [-7.44, -2.39, 30.71], [-4.69, -0.68, 30.69], [-4.67, -4.05, 30.7], [-5.57, -2.38, 29.94], [-11.18, -9.09, 29.99], [-8.36, -0.71, 30.06], [-13.97, -7.4, 29.98], [-11.18, -9.08, 27.93], [-5.55, -2.4, 27.84], [-13.95, -7.41, 27.88], [-8.32, -0.74, 28.04], [-14.86, -9.19, 27.4], [-3.73, -5.74, 27.13], [-6.5, -0.67, 27.22], [-12.07, -7.35, 27.14], [-14.72, -9.42, 25.42], [-7.52, -5.79, 46.91], [-7.52, -9.05, 46.9], [-4.83, -7.42, 46.89], [-5.58, -9.22, 46.73], [-5.58, -5.62, 46.73], [-8.65, -7.42, 46.71], [-8.46, -4.05, 46.68], [-5.66, -5.73, 44.59], [-5.66, -9.11, 44.59], [-8.46, -4.05, 44.53], [-8.48, -7.42, 44.59], [-9.37, -5.74, 43.86], [-9.37, -9.11, 43.86], [-6.58, -7.42, 43.89], [-0.97, -0.68, 43.87], [-9.36, -9.11, 41.81], [-9.36, -5.74, 41.81], [-0.97, -0.68, 41.81], [-6.56, -7.42, 41.81], [-7.48, -5.74, 41.1], [-7.48, -9.11, 41.1], [-4.68, -7.42, 41.1], [-10.27, -0.68, 41.1], [-7.5, -9.11, 39.04], [-7.5, -5.74, 39.04], [-10.29, -0.68, 39.04], [-4.7, -7.42, 39.04], [-5.61, -5.74, 38.32], [-5.61, -9.11, 38.32], [-8.41, -4.05, 38.32], [-8.41, -7.42, 38.32], [-5.63, -9.11, 36.26], [-5.63, -5.74, 36.26], [-8.43, -7.42, 36.26], [-8.43, -4.05, 36.26], [-9.34, -9.11, 35.55], [-9.34, -5.74, 35.55], [-0.95, -0.68, 35.55], [-6.54, -7.42, 35.55], [-9.36, -5.74, 33.48], [-9.36, -2.37, 33.48], [-6.56, -7.42, 33.48], [-6.56, -4.05, 33.48], [-7.48, -9.11, 32.77], [-7.48, -5.74, 32.77], [-10.27, -0.68, 32.77], [-4.68, -7.42, 32.77], [-7.46, -5.74, 30.72], [-7.48, -9.11, 30.71], [-4.66, -7.42, 30.72], [-10.25, -0.68, 30.74], [-5.58, -9.11, 30.07], [-5.57, -5.74, 30.01], [-8.39, -7.41, 30.02], [-8.36, -4.07, 29.98], [-5.58, -5.73, 27.95], [-5.6, -9.13, 28.03], [-8.32, -4.08, 27.9], [-8.41, -7.43, 27.98], [-9.28, -5.72, 27.21], [-9.2, -2.38, 27.2], [-6.52, -7.43, 27.33], [-6.46, -4.12, 27.09], [-6.74, -7.99, 25.37]], "relaxed_positions_A": [[-8.47, -5.12, 6.85], [-6.7, -7.4, 7.43], [-8.17, -9.98, 7.3], [-6.78, -2.45, 7.34], [-6.54, -5.64, 7.14], [-8.33, -8.18, 7.22], [-6.63, -0.71, 6.94], [-8.41, -3.18, 7.22], [-11.16, -0.05, 8.53], [-9.32, -2.51, 8.67], [-11.2, -5.01, 8.63], [-9.35, -7.56, 8.68], [-9.18, -0.6, 8.67], [-11.18, -3.05, 8.68], [-9.46, -5.7, 8.55], [-11.18, -8.08, 8.73], [-8.41, -5.07, 10.21], [-6.5, -7.5, 10.32], [-8.34, -10.08, 10.28], [-6.55, -2.51, 10.3], [-6.41, -5.59, 10.27], [-8.36, -8.1, 10.28], [-6.6, -0.63, 10.21], [-8.4, -2.99, 10.29], [-11.18, -0.0, 11.86], [-9.28, -2.43, 11.86], [-11.15, -5.0, 11.86], [-9.32, -7.57, 11.86], [-9.19, -0.53, 11.86], [-11.14, -3.04, 11.86], [-9.43, -5.7, 11.86], [-11.18, -8.03, 11.86], [-8.39, -5.06, 13.46], [-6.48, -7.49, 13.46], [-8.35, -10.06, 13.46], [-6.53, -2.51, 13.46], [-6.39, -5.58, 13.46], [-8.35, -8.1, 13.46], [-6.63, -0.64, 13.46], [-8.39, -2.98, 13.46], [-11.18, -0.0, 15.06], [-9.28, -2.43, 15.06], [-11.15, -5.0, 15.06], [-9.32, -7.57, 15.06], [-9.19, -0.53, 15.06], [-11.14, -3.04, 15.06], [-9.43, -5.7, 15.06], [-11.18, -8.03, 15.06], [-8.39, -5.06, 16.66], [-6.48, -7.49, 16.66], [-8.35, -10.06, 16.66], [-6.53, -2.51, 16.66], [-6.39, -5.58, 16.66], [-8.35, -8.1, 16.66], [-6.63, -0.64, 16.66], [-8.39, -2.98, 16.66], [-11.18, -0.0, 18.26], [-9.28, -2.43, 18.26], [-11.15, -5.0, 18.26], [-9.32, -7.57, 18.26], [-9.19, -0.53, 18.26], [-11.14, -3.04, 18.26], [-9.43, -5.7, 18.26], [-11.18, -8.03, 18.26], [-8.43, -5.1, 19.96], [-6.49, -7.45, 19.82], [-8.33, -10.06, 19.81], [-6.56, -2.52, 19.84], [-6.41, -5.55, 19.89], [-8.35, -8.07, 19.84], [-6.64, -0.64, 19.87], [-8.41, -3.02, 19.88], [-5.56, -10.04, 21.45], [-9.29, -2.48, 21.5], [-11.15, -5.07, 21.59], [-9.34, -7.58, 21.46], [-9.21, -0.57, 21.43], [-11.14, -3.12, 21.46], [-9.39, -5.7, 21.7], [-11.17, -8.11, 21.32], [-8.52, -5.15, 23.51], [-6.55, -7.46, 22.91], [-2.74, -0.03, 22.76], [-6.57, -2.47, 23.05], [-6.48, -5.56, 23.18], [-8.27, -8.23, 22.85], [-6.73, -0.59, 23.13], [-8.44, -3.02, 23.19], [-0.35, -0.17, 24.75], [-9.3, -2.28, 24.7], [-11.11, -6.46, 24.88], [-8.96, -8.57, 24.67], [-9.35, -0.4, 24.57], [-11.17, -2.76, 24.54], [-9.51, -5.67, 25.38], [-10.89, -8.17, 24.26], [-2.88, -5.12, 6.85], [-12.29, -7.4, 7.43], [-13.76, -9.98, 7.3], [-12.37, -2.45, 7.34], [-12.13, -5.64, 7.14], [-13.92, -8.18, 7.22], [-1.04, -0.71, 6.94], [-2.81, -3.18, 7.22], [-5.57, -0.05, 8.53], [-3.72, -2.51, 8.67], [-5.61, -5.01, 8.63], [-14.95, -7.56, 8.68], [-3.59, -0.6, 8.67], [-5.59, -3.05, 8.68], [-3.86, -5.7, 8.55], [-5.59, -8.08, 8.73], [-2.82, -5.07, 10.21], [-12.09, -7.5, 10.32], [-13.94, -10.08, 10.28], [-12.14, -2.51, 10.3], [-12.0, -5.59, 10.27], [-13.96, -8.1, 10.28], [-1.01, -0.63, 10.21], [-2.81, -2.99, 10.29], [-5.59, -0.0, 11.86], [-3.69, -2.43, 11.86], [-5.56, -5.0, 11.86], [-14.91, -7.57, 11.86], [-3.59, -0.53, 11.86], [-5.55, -3.04, 11.86], [-3.83, -5.7, 11.86], [-5.59, -8.03, 11.86], [-13.98, -5.06, 13.46], [-12.07, -7.49, 13.46], [-13.94, -10.06, 13.46], [-12.12, -2.51, 13.46], [-11.98, -5.58, 13.46], [-13.94, -8.1, 13.46], [-1.04, -0.64, 13.46], [-2.79, -2.98, 13.46], [-5.59, -0.0, 15.06], [-3.69, -2.43, 15.06], [-5.56, -5.0, 15.06], [-14.91, -7.57, 15.06], [-3.59, -0.53, 15.06], [-5.55, -3.04, 15.06], [-3.83, -5.7, 15.06], [-5.59, -8.03, 15.06], [-13.98, -5.06, 16.66], [-12.07, -7.49, 16.66], [-13.94, -10.06, 16.66], [-12.12, -2.51, 16.66], [-11.98, -5.58, 16.66], [-13.94, -8.1, 16.66], [-1.04, -0.64, 16.66], [-2.79, -2.98, 16.66], [-5.59, -0.0, 18.26], [-3.69, -2.43, 18.26], [-5.56, -5.0, 18.26], [-14.91, -7.57, 18.26], [-3.59, -0.53, 18.26], [-5.55, -3.04, 18.26], [-3.83, -5.7, 18.26], [-5.59, -8.03, 18.26], [-13.98, -5.09, 19.92], [-12.08, -7.49, 19.82], [-13.95, -10.06, 19.86], [-12.11, -2.54, 19.86], [-11.97, -5.59, 19.92], [-13.96, -8.07, 19.85], [-1.01, -0.65, 19.88], [-2.78, -3.04, 19.84], [-5.58, -0.08, 21.5], [-3.72, -2.53, 21.42], [-5.6, -4.95, 21.54], [-14.93, -7.46, 21.41], [-3.62, -0.64, 21.29], [-5.61, -3.01, 21.42], [-3.82, -5.58, 21.65], [-5.57, -7.96, 21.38], [-13.97, -5.09, 23.38], [-12.08, -7.65, 22.88], [-14.01, -9.98, 22.98], [-12.15, -2.52, 22.92], [-11.98, -5.76, 23.25], [-13.98, -8.04, 22.93], [-1.04, -0.68, 22.97], [-2.74, -3.04, 23.06], [-5.67, -0.0, 24.78], [-3.76, -2.23, 24.49], [-5.59, -4.74, 24.72], [-15.0, -7.6, 24.54], [-3.68, -0.39, 24.3], [-5.4, -2.98, 24.34], [-3.95, -5.77, 25.18], [-5.67, -8.12, 24.45], [-1.92, -2.46, 46.93], [-13.11, -5.72, 46.93], [-10.41, -4.09, 46.91], [-11.16, -5.89, 46.75], [-11.16, -2.29, 46.75], [-3.05, -4.09, 46.74], [-2.86, -0.72, 46.71], [-11.24, -2.4, 44.61], [-11.24, -5.78, 44.61], [-2.86, -0.72, 44.56], [-2.88, -4.09, 44.61], [-3.77, -2.4, 43.88], [-3.77, -5.78, 43.88], [-12.16, -4.09, 43.91], [-12.15, -7.46, 43.89], [-3.76, -5.78, 41.84], [-3.76, -2.41, 41.84], [-12.15, -7.46, 41.84], [-12.15, -4.09, 41.84], [-1.88, -2.41, 41.13], [-13.06, -5.78, 41.13], [-10.26, -4.09, 41.13], [-10.27, -7.46, 41.13], [-13.08, -5.78, 39.06], [-1.9, -2.41, 39.06], [-10.28, -7.46, 39.06], [-10.28, -4.09, 39.06], [-11.2, -2.41, 38.35], [-11.2, -5.78, 38.35], [-2.81, -0.72, 38.35], [-2.81, -4.09, 38.35], [-11.22, -5.78, 36.28], [-11.22, -2.41, 36.28], [-2.83, -4.09, 36.28], [-2.83, -0.72, 36.28], [-3.74, -5.78, 35.57], [-3.74, -2.41, 35.57], [-12.13, -7.46, 35.57], [-12.13, -4.09, 35.57], [-3.76, -2.41, 33.51], [-9.35, -9.15, 33.51], [-12.15, -4.09, 33.51], [-0.96, -0.72, 33.51], [-13.06, -5.78, 32.79], [-1.88, -2.41, 32.79], [-10.27, -7.46, 32.79], [-10.26, -4.09, 32.79], [-1.88, -2.4, 30.71], [-13.06, -5.77, 30.72], [-10.24, -4.09, 30.74], [-10.27, -7.46, 30.75], [-11.16, -5.76, 30.06], [-11.16, -2.41, 30.06], [-2.79, -4.1, 29.98], [-2.8, -0.72, 30.0], [-11.12, -2.36, 28.01], [-11.15, -5.78, 28.02], [-2.81, -0.71, 27.94], [-2.82, -4.08, 27.86], [-3.66, -2.38, 27.1], [-9.32, -9.11, 27.2], [-12.05, -4.08, 27.37], [-0.92, -0.73, 27.29], [-11.58, -3.57, 25.49], [-13.11, -9.2, 46.93], [-7.51, -2.35, 46.93], [-4.82, -0.72, 46.91], [-5.57, -2.52, 46.75], [-11.16, -9.03, 46.75], [-8.65, -0.72, 46.74], [-14.05, -7.46, 46.71], [-11.24, -9.14, 44.61], [-5.65, -2.41, 44.61], [-14.04, -7.46, 44.56], [-8.47, -0.72, 44.61], [-14.96, -9.15, 43.88], [-9.36, -2.4, 43.88], [-6.57, -0.72, 43.91], [-6.56, -4.09, 43.89], [-9.35, -2.41, 41.84], [-14.94, -9.15, 41.84], [-6.56, -4.09, 41.84], [-6.56, -0.72, 41.84], [-13.06, -9.15, 41.13], [-7.47, -2.41, 41.13], [-4.67, -0.72, 41.13], [-4.67, -4.09, 41.13], [-7.49, -2.41, 39.06], [-13.08, -9.15, 39.06], [-4.69, -4.09, 39.06], [-4.69, -0.72, 39.06], [-11.2, -9.15, 38.35], [-5.6, -2.41, 38.35], [-13.99, -7.46, 38.35], [-8.4, -0.72, 38.35], [-5.62, -2.41, 36.28], [-11.22, -9.15, 36.28], [-8.42, -0.72, 36.28], [-14.01, -7.46, 36.28], [-9.33, -2.41, 35.57], [-14.93, -9.15, 35.57], [-6.54, -4.09, 35.57], [-6.54, -0.72, 35.57], [-14.94, -9.15, 33.51], [-3.76, -5.78, 33.51], [-6.56, -0.72, 33.51], [-12.15, -7.46, 33.51], [-7.47, -2.41, 32.79], [-13.06, -9.15, 32.79], [-4.67, -4.09, 32.79], [-4.67, -0.72, 32.79], [-13.06, -9.14, 30.73], [-7.44, -2.43, 30.73], [-4.68, -0.72, 30.71], [-4.67, -4.09, 30.72], [-5.57, -2.42, 29.96], [-11.18, -9.13, 30.01], [-8.36, -0.75, 30.08], [-13.97, -7.44, 30.0], [-11.19, -9.11, 27.95], [-5.56, -2.44, 27.86], [-13.96, -7.46, 27.89], [-8.34, -0.78, 28.06], [-14.87, -9.24, 27.41], [-3.73, -5.79, 27.16], [-6.51, -0.72, 27.23], [-12.08, -7.38, 27.17], [-14.66, -9.42, 25.44], [-7.51, -5.83, 46.93], [-7.51, -9.09, 46.93], [-4.82, -7.46, 46.91], [-5.57, -9.26, 46.75], [-5.57, -5.66, 46.75], [-8.65, -7.46, 46.74], [-8.46, -4.09, 46.71], [-5.65, -5.77, 44.61], [-5.65, -9.15, 44.61], [-8.45, -4.09, 44.56], [-8.47, -7.46, 44.61], [-9.36, -5.78, 43.88], [-9.36, -9.15, 43.88], [-6.57, -7.46, 43.91], [-0.96, -0.72, 43.89], [-9.35, -9.15, 41.84], [-9.35, -5.78, 41.84], [-0.96, -0.72, 41.84], [-6.56, -7.46, 41.84], [-7.47, -5.78, 41.13], [-7.47, -9.15, 41.13], [-4.67, -7.46, 41.13], [-10.26, -0.72, 41.13], [-7.49, -9.15, 39.06], [-7.49, -5.78, 39.06], [-10.28, -0.72, 39.06], [-4.69, -7.46, 39.06], [-5.61, -5.78, 38.35], [-5.61, -9.15, 38.35], [-8.4, -4.09, 38.35], [-8.4, -7.46, 38.35], [-5.62, -9.15, 36.28], [-5.62, -5.78, 36.28], [-8.42, -7.46, 36.28], [-8.42, -4.09, 36.28], [-9.33, -9.15, 35.57], [-9.33, -5.78, 35.57], [-0.94, -0.72, 35.57], [-6.54, -7.46, 35.57], [-9.35, -5.78, 33.51], [-9.35, -2.41, 33.51], [-6.56, -7.46, 33.51], [-6.56, -4.09, 33.51], [-7.47, -9.15, 32.79], [-7.47, -5.78, 32.79], [-10.26, -0.72, 32.79], [-4.67, -7.46, 32.79], [-7.46, -5.78, 30.73], [-7.48, -9.15, 30.73], [-4.66, -7.46, 30.74], [-10.25, -0.72, 30.75], [-5.59, -9.14, 30.07], [-5.57, -5.78, 30.02], [-8.39, -7.45, 30.04], [-8.36, -4.1, 30.01], [-5.58, -5.78, 27.96], [-5.61, -9.17, 28.04], [-8.34, -4.11, 27.92], [-8.4, -7.46, 27.99], [-9.29, -5.76, 27.24], [-9.23, -2.42, 27.23], [-6.52, -7.47, 27.31], [-6.48, -4.16, 27.12], [-6.77, -8.01, 25.34]], "largest_force_eV_per_A": 0.077}, "notes_on_the_results": {"warnings": ["The slab of BAs carries a field, by which its levels are put 0.27 eV higher at the interface than in its middle. The values are less sure for that.", "Alone, the slab of BAs has states deep in its gap, as a face that isn't fully reconstructed does. Its bare levels, the dipole and the work may therefore be far from a real surface's, and so may the line-up where the crystals hardly bond.", "The joined cell has next to no gap in r²SCAN, so the offsets depend on how the states there are filled.", "The joined cell has rearranged, moving an atom of Al in ScAl₃N₄ by 1.5 Å and an atom of B in BAs by 2.9 Å, and another search could end elsewhere.", "Alone, the slab of BAs has rearranged, moving an atom of B by 2.2 Å. Its bare levels are that slab's, and the work is measured against it."]}, "run_times": ["structure search with the learned potential PET-MAD and D3 (384 atoms): 1,281 s on 16 vCPUs (AMD EPYC).", "r²SCAN+rVV10 potentials and edges of a bulk crystal in our DFT code, 2 runs (2 to 8 atoms): 4 s each on 16 vCPUs (AMD EPYC).", "HSE06 band edges of a bulk crystal in our DFT code, 2 runs (2 to 8 atoms): 8 s each on 16 vCPUs (AMD EPYC, Intel Xeon).", "r²SCAN+rVV10 relaxation of a slab in our DFT code, 5 runs (192 to 384 atoms): 108 to 2,468 s each on 16 vCPUs (AMD EPYC, Intel Xeon).", "r²SCAN+rVV10 single point of a slab in our DFT code, 5 runs (192 to 384 atoms): 53 to 557 s each on 16 vCPUs (AMD EPYC, Intel Xeon)."]}